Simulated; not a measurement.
{"material": "Cmcm ZrSi₂(010) on P4/mmm Ca₃BN₃(110)", "family": "metals on semiconductors and insulators", "design": {"substrate": "Ca3BN3", "film": "ZrSi2", "fit": 1}, "method": "One abrupt interface between two stoichiometric slabs in vacuum, at 0 K, with the film strained to the substrate. Indices are on the axes of each space group's standard setting. Each crystal was relaxed beforehand in r²SCAN+rVV10 in VASP. The learned potential PET-MAD ranked its faces and endings, and with D3 chose the arrangement, and but for magnetic metals and some other magnets set the film's thinning and inner displacements and each slab's far face, which DFT holds as they are. r²SCAN+rVV10 in our DFT code (PAW, 480 eV, dipole correction) relaxed up to 6 Å on each side of the interface, and the same atoms of each slab alone, for up to three pairs of endings. The values are those of the pair with the highest work of separation less the cost of its two cuts, which is the potential's less what the bare slabs gain in DFT. That pair's bare film is then compared, by its shape, with a table, made once beforehand, of the substrates that this library's calculations relaxed for the same cut of its face. Here the most like of them lies clearly above the lowest in a cell that tiles this one, of those with no more paired anions. So the film is also started from that lowest slab, strained to fit, and relaxed and run in the same way as the search's. It ends 0.21 J/m² lower, so the work of separation, the film's bare levels and the dipole are that film's. Band edges are those of the unstrained bulk crystals in HSE06, plus any spin–orbit shift, lined up by the atoms' potentials in each slab's middle, and followed to the interface along any field there.", "check_against_measurements": {"summary": "The barriers were compared with published measurements on 249 pairs, whatever face was measured and with a pair's two barriers related by its measured gap, and were 0.45 eV off for electrons and 0.53 for holes (root mean square), with the largest misses on wide gaps. Their differences between two substrates under one metal beat predicting none, though for electrons only narrowly without the gaps of over 5 eV, but those between two metals on one substrate didn't: they were 0.44 eV off against 0.38, though 70% of those measured at 0.2 eV or more had the right sign. The works were compared with those of 62 pairs, mostly from liquid drops on ceramics or glass and then raised by 28% (the median by which the solid metals' calculated surface energies exceed their liquids' measured surface tensions), and were 0.76 J/m² too high on average, most of all on nitrides, SiC and diamond, and their differences were worse than predicting none (1.04 against 0.54 J/m²). The dipole is unchecked. Where two metals' barriers were calculated to differ by 0.65 eV or more, the measured difference was typically a third of that, so a ranking of metals is the calculation's, and may not hold in real contacts. The 25 electron barriers that were calculated at 0.6 eV or less, with 1.5 eV or more for holes, were 0.5 eV too low on average. About a fifth of the library was added after this comparison: most of its magnets, ordered alloys and semimetals, every crystal of over 24 atoms, and those with Pr, Nd or a noble gas. Eleven electron barriers with those metals, seven of them Cr's, were then 0.77 eV off, or 0.43 without Cr on BN, which was 2.2 eV too low. Three more were stopped unfinished.", "properties": {"electron barrier": {"bar": "missed, with an error in a change of substrate of 0.63 eV, against a bar of 0.40 and 1.31 for predicting no change", "least_change_taken_as_resolved": "0.65 eV"}, "hole barrier": {"bar": "missed, with an error in a change of substrate of 0.80 eV, against a bar of 0.40 and 1.71 for predicting no change", "least_change_taken_as_resolved": "0.8 eV"}}, "failed": {"a barrier's change between two metals on one substrate": "an error of 0.44 eV, against a bar of 0.40 and 0.38 for predicting no change", "work of separation": "an error in a change of 1.04 J/m², against a bar of 0.45 and 0.54 for predicting no change"}}, "known_limit": "Against measurements of liquid metals on crystals with a gap, this method's works of separation did worse than predicting no change. They are those of ideal, clean faces, and can be many times the measured ones, above all on diamond, SiC and nitrides.", "warnings": ["Nothing tests how far the two crystals would react in time, or whether this interface could be grown. Other faces, endings or oxygen contents can give very different values."], "caution": "Some of these results are doubtful; see the notes after them.", "substrate": {"formula": "Ca3BN3", "space_group": "P4/mmm", "lattice_lengths_A": [3.545, 3.545, 8.099], "face": "(110)", "cells_in_the_ending": 1, "outer_planes_before_relaxing": "Ca₃BN₃, Ca₃BN₃ at 2.5 Å", "on_the_relaxed_bare_face": "each element's outermost atom lies at a depth of 0.0 Å for Ca, 0.0 Å for B and 0.1 Å for N", "hse06_gap_eV": 1.29, "r2scan_rvv10_gap_without_spin_orbit_coupling_eV": 0.79, "spin_orbit_coupling_included": false, "bare_ionisation_energy_eV": 2.97, "bare_electron_affinity_eV": 1.68}, "film": {"formula": "ZrSi2", "space_group": "Cmcm", "lattice_lengths_A": [3.682, 14.811, 3.664], "face": "(010)", "cells_in_the_ending": 1, "outer_planes_before_relaxing": "Zr, Si at 0.8 Å, Si at 2.3 Å", "on_the_relaxed_bare_face": "each element's outermost atom lies at a depth of 0.0 Å for Si and 0.6 Å for Zr", "note": "The lattice lengths are the unstrained crystal's, and the bare levels the strained film's.", "bare_work_function_eV": 4.37}, "fit": "6 cells of ZrSi₂(010) on 2 of Ca₃BN₃(110), with [101] along [1-10], in 81.2 Å² and 198 atoms; the film is strained by +4.0% and −3.5% in the plane and +0.2% along its normal", "values": {"electron_barrier_eV": -0.03, "hole_barrier_eV": 1.32, "work_of_separation_J_per_m2": 1.86, "shortest_distance_across_A": 2.11, "interface_dipole_eV": 2.71}, "standard_errors": {"electron_barrier_eV": 0.2, "hole_barrier_eV": 0.2, "interface_dipole_eV": 0.2}, "definitions": {"electron_barrier_eV": "The substrate's conduction edge less the Fermi level.", "hole_barrier_eV": "The Fermi level less the substrate's valence edge.", "work_of_separation_J_per_m2": "The energy to part the interface into two relaxed slabs, with the film still strained.", "shortest_distance_across_A": "The shortest distance between an atom of the substrate and one of the film.", "interface_dipole_eV": "How far joining raises the film's levels against the substrate's, from where a common vacuum level puts them.", "standard_errors": "Rough allowances for tied endings, a field in a slab, charge in r²SCAN's bands or a semimetal's gap on the k-mesh. They aren't statistical, and leave out the method's own error."}, "search": ["the learned potential PET-MAD, with D3's dispersion, relaxed 30 placings of 3 pairs of endings, and has a work of separation of 2.37 J/m² for this one, against its own bare slabs", "Ca₃BN₃ ends, before relaxing and in one cell of its face, in Ca₃BN₃, Ca₃BN₃ at 2.5 Å", "ZrSi₂ ends, before relaxing and in one cell of its face, in Zr, Si at 0.8 Å, Si at 2.3 Å"], "other_endings": ["with ZrSi₂ ending in Si₂, Zr at 2.1 Å, Si at 2.9 Å, the search's own cells rank 0.31 J/m² behind in the same DFT, and that pair was taken no further", "with ZrSi₂ ending in Si, Zr at 0.8 Å, Si₂ at 2.9 Å, the search's own cells rank 0.44 J/m² behind in the same DFT, and that pair was taken no further"], "bonding": "shortest distance across 2.11 Å (Zr–N, the film's atom first); contacts within 1.17 times their covalent radii and 0.7 Å of both atoms' shortest: Zr–N 7.4 per nm² at 2.11–2.39 Å, Zr–B 4.9 per nm² at 2.50–2.53 Å, Si–Ca 7.4 per nm² at 3.02–3.14 Å", "structure": {"cell_A": [[5.013, 0.0, 0.0], [0.0, 16.198, 0.0], [0.0, 0.0, 48.0]], "symbols": "Ca Ca Ca B N N N Ca Ca Ca B N N N Ca Ca Ca B N N N Ca Ca Ca B N N N Ca Ca Ca B N N N Ca Ca Ca B N N N Ca Ca Ca B N N N Ca Ca Ca B N N N Ca Ca Ca B N N N Ca Ca Ca B N N N Ca Ca Ca B N N N Ca Ca Ca B N N N Ca Ca Ca B N N N Ca Ca Ca B N N N Ca Ca Ca B N N N Ca Ca Ca B N N N Ca Ca Ca B N N N Ca Ca Ca B N N N Si Si Zr Si Si Zr Si Si Zr Si Si Zr Si Si Zr Si Si Zr Si Si Zr Si Si Zr Si Si Zr Si Si Zr Si Si Zr Si Si Zr Si Si Zr Si Si Zr Si Si Zr Si Si Zr Si Si Zr Si Si Zr Si Si Zr Si Si Zr Si Si Zr Si Si Zr Si Si Zr Si Si Zr", "substrate_atoms": 126, "positions_from_the_learned_potential_A": [[0.0, 16.2, 6.66], [2.51, 2.19, 6.53], [2.51, 5.9, 6.53], [5.01, 4.04, 6.53], [2.5, 16.19, 6.64], [5.01, 2.69, 6.58], [0.0, 5.39, 6.59], [2.51, 16.19, 9.08], [0.0, 2.27, 9.04], [0.0, 5.83, 9.04], [2.51, 4.05, 9.04], [0.0, 16.2, 9.05], [2.5, 2.71, 9.05], [2.51, 5.39, 9.05], [0.0, 0.0, 11.55], [2.51, 2.25, 11.55], [2.51, 5.85, 11.55], [0.0, 4.05, 11.55], [2.51, 0.0, 11.55], [0.0, 2.7, 11.55], [0.0, 5.4, 11.55], [2.51, 0.0, 14.06], [0.0, 2.25, 14.06], [0.0, 5.85, 14.06], [2.51, 4.05, 14.06], [0.0, 0.0, 14.06], [2.51, 2.7, 14.06], [2.51, 5.4, 14.06], [0.0, 0.0, 16.56], [2.51, 2.25, 16.56], [2.51, 5.85, 16.56], [0.0, 4.05, 16.56], [2.51, 0.0, 16.56], [0.0, 2.7, 16.56], [0.0, 5.4, 16.56], [2.51, 0.0, 19.07], [0.0, 2.25, 19.07], [0.0, 5.85, 19.07], [2.51, 4.05, 19.07], [0.0, 0.0, 19.07], [2.51, 2.7, 19.07], [2.51, 5.4, 19.07], [0.0, 0.0, 21.57], [2.51, 2.25, 21.57], [2.51, 5.85, 21.57], [0.0, 4.05, 21.57], [2.51, 0.0, 21.57], [0.0, 2.7, 21.57], [0.0, 5.4, 21.57], [2.77, 16.19, 23.99], [0.26, 2.29, 24.09], [4.76, 5.81, 24.08], [2.51, 4.05, 24.06], [0.27, 16.19, 24.19], [2.77, 2.73, 24.07], [2.25, 5.37, 24.06], [0.62, 16.16, 26.51], [3.07, 2.37, 26.5], [1.94, 5.73, 26.5], [5.01, 4.07, 27.01], [3.13, 16.19, 26.75], [0.6, 2.86, 26.6], [4.41, 5.29, 26.6], [0.0, 8.1, 6.66], [2.51, 10.29, 6.53], [2.51, 14.0, 6.53], [5.01, 12.14, 6.53], [2.5, 8.09, 6.64], [5.01, 10.79, 6.58], [0.0, 13.49, 6.59], [2.51, 8.1, 9.08], [0.0, 10.37, 9.04], [0.0, 13.92, 9.04], [2.51, 12.15, 9.04], [0.0, 8.1, 9.05], [2.5, 10.8, 9.05], [2.51, 13.49, 9.05], [0.0, 8.1, 11.55], [2.51, 10.35, 11.55], [2.51, 13.95, 11.55], [0.0, 12.15, 11.55], [2.51, 8.1, 11.55], [0.0, 10.8, 11.55], [0.0, 13.49, 11.55], [2.51, 8.1, 14.06], [0.0, 10.35, 14.06], [0.0, 13.95, 14.06], [2.51, 12.15, 14.06], [0.0, 8.1, 14.06], [2.51, 10.8, 14.06], [2.51, 13.49, 14.06], [0.0, 8.1, 16.56], [2.51, 10.35, 16.56], [2.51, 13.95, 16.56], [0.0, 12.15, 16.56], [2.51, 8.1, 16.56], [0.0, 10.8, 16.56], [0.0, 13.49, 16.56], [2.51, 8.1, 19.07], [0.0, 10.35, 19.07], [0.0, 13.95, 19.07], [2.51, 12.15, 19.07], [0.0, 8.1, 19.07], [2.51, 10.8, 19.07], [2.51, 13.49, 19.07], [0.0, 8.1, 21.57], [2.51, 10.35, 21.57], [2.51, 13.95, 21.57], [0.0, 12.15, 21.57], [2.51, 8.1, 21.57], [0.0, 10.8, 21.57], [0.0, 13.49, 21.57], [2.24, 8.11, 23.99], [4.76, 10.4, 24.09], [0.26, 13.9, 24.08], [2.51, 12.15, 24.06], [4.74, 8.11, 24.18], [2.25, 10.83, 24.06], [2.77, 13.47, 24.06], [4.39, 8.12, 26.51], [1.94, 10.49, 26.5], [3.07, 13.81, 26.5], [0.0, 12.16, 27.06], [1.88, 8.11, 26.75], [4.38, 10.97, 26.62], [0.63, 13.37, 26.62], [2.57, 12.04, 41.47], [2.57, 14.97, 41.47], [3.77, 13.51, 39.31], [1.25, 13.51, 38.53], [5.01, 12.16, 37.0], [2.51, 12.16, 36.19], [3.76, 10.81, 34.05], [3.76, 13.5, 34.05], [2.39, 14.86, 31.92], [2.51, 12.16, 31.13], [3.56, 13.55, 29.52], [4.0, 10.88, 28.91], [2.57, 1.25, 41.47], [2.57, 4.17, 41.47], [3.77, 2.71, 39.31], [1.25, 2.71, 38.53], [5.01, 1.36, 37.0], [2.51, 1.36, 36.19], [3.76, 0.01, 34.05], [3.76, 2.71, 34.05], [2.51, 4.06, 31.92], [2.35, 1.35, 31.09], [3.52, 2.73, 29.54], [3.41, 0.0, 28.78], [0.06, 14.74, 41.47], [0.06, 1.47, 41.47], [1.26, 0.01, 39.31], [3.76, 0.01, 38.53], [2.51, 14.86, 37.0], [5.01, 14.86, 36.19], [1.26, 13.51, 34.05], [1.26, 0.01, 34.05], [4.9, 1.36, 31.92], [4.86, 14.85, 31.11], [0.95, 0.04, 29.55], [1.02, 13.44, 28.91], [2.57, 6.64, 41.47], [2.57, 9.57, 41.47], [3.77, 8.11, 39.31], [1.25, 8.11, 38.53], [5.01, 6.76, 37.0], [2.51, 6.76, 36.19], [3.76, 5.41, 34.05], [3.76, 8.11, 34.05], [2.63, 9.45, 31.92], [2.66, 6.77, 31.09], [4.06, 8.09, 29.55], [4.04, 5.39, 28.86], [0.06, 3.95, 41.47], [0.06, 6.87, 41.47], [1.26, 5.41, 39.31], [3.76, 5.41, 38.53], [2.51, 4.06, 37.0], [5.01, 4.06, 36.19], [1.26, 2.71, 34.05], [1.26, 5.41, 34.05], [0.12, 6.76, 31.92], [5.01, 4.06, 31.08], [1.49, 5.4, 29.55], [0.97, 2.73, 28.86], [0.06, 9.34, 41.47], [0.06, 12.27, 41.47], [1.26, 10.81, 39.31], [3.76, 10.81, 38.53], [2.51, 9.46, 37.0], [5.01, 9.46, 36.19], [1.26, 8.11, 34.05], [1.26, 10.8, 34.05], [0.0, 12.16, 31.93], [0.15, 9.47, 31.11], [1.46, 10.77, 29.52], [1.6, 8.11, 28.78]], "relaxed_positions_A": [[0.0, 16.2, 6.66], [2.51, 2.19, 6.53], [2.51, 5.9, 6.53], [5.01, 4.04, 6.53], [2.5, 16.19, 6.64], [5.01, 2.69, 6.58], [0.0, 5.39, 6.59], [2.51, 16.19, 9.08], [0.0, 2.27, 9.04], [0.0, 5.83, 9.04], [2.51, 4.05, 9.04], [0.0, 16.2, 9.05], [2.5, 2.71, 9.05], [2.51, 5.39, 9.05], [0.0, 0.0, 11.55], [2.51, 2.25, 11.55], [2.51, 5.85, 11.55], [0.0, 4.05, 11.55], [2.51, 0.0, 11.55], [0.0, 2.7, 11.55], [0.0, 5.4, 11.55], [2.51, 0.0, 14.06], [0.0, 2.25, 14.06], [0.0, 5.85, 14.06], [2.51, 4.05, 14.06], [0.0, 0.0, 14.06], [2.51, 2.7, 14.06], [2.51, 5.4, 14.06], [0.0, 0.0, 16.56], [2.51, 2.25, 16.56], [2.51, 5.85, 16.56], [0.0, 4.05, 16.56], [2.51, 0.0, 16.56], [0.0, 2.7, 16.56], [0.0, 5.4, 16.56], [2.51, 0.0, 19.07], [0.0, 2.25, 19.07], [0.0, 5.85, 19.07], [2.51, 4.05, 19.07], [0.0, 0.0, 19.07], [2.51, 2.7, 19.07], [2.51, 5.4, 19.07], [0.0, 0.0, 21.57], [2.51, 2.25, 21.57], [2.51, 5.85, 21.57], [0.0, 4.05, 21.57], [2.51, 0.0, 21.57], [0.0, 2.7, 21.57], [0.0, 5.4, 21.57], [2.79, 16.19, 24.03], [0.27, 2.29, 24.11], [4.74, 5.81, 24.11], [2.51, 4.05, 24.05], [0.28, 16.2, 24.14], [2.79, 2.73, 24.04], [2.22, 5.37, 24.04], [0.62, 16.16, 26.53], [3.05, 2.36, 26.51], [1.96, 5.74, 26.51], [5.01, 4.07, 26.99], [3.13, 16.2, 26.72], [0.64, 2.88, 26.56], [4.37, 5.26, 26.56], [0.0, 8.1, 6.66], [2.51, 10.29, 6.53], [2.51, 14.0, 6.53], [5.01, 12.14, 6.53], [2.5, 8.09, 6.64], [5.01, 10.79, 6.58], [0.0, 13.49, 6.59], [2.51, 8.1, 9.08], [0.0, 10.37, 9.04], [0.0, 13.92, 9.04], [2.51, 12.15, 9.04], [0.0, 8.1, 9.05], [2.5, 10.8, 9.05], [2.51, 13.49, 9.05], [0.0, 8.1, 11.55], [2.51, 10.35, 11.55], [2.51, 13.95, 11.55], [0.0, 12.15, 11.55], [2.51, 8.1, 11.55], [0.0, 10.8, 11.55], [0.0, 13.49, 11.55], [2.51, 8.1, 14.06], [0.0, 10.35, 14.06], [0.0, 13.95, 14.06], [2.51, 12.15, 14.06], [0.0, 8.1, 14.06], [2.51, 10.8, 14.06], [2.51, 13.49, 14.06], [0.0, 8.1, 16.56], [2.51, 10.35, 16.56], [2.51, 13.95, 16.56], [0.0, 12.15, 16.56], [2.51, 8.1, 16.56], [0.0, 10.8, 16.56], [0.0, 13.49, 16.56], [2.51, 8.1, 19.07], [0.0, 10.35, 19.07], [0.0, 13.95, 19.07], [2.51, 12.15, 19.07], [0.0, 8.1, 19.07], [2.51, 10.8, 19.07], [2.51, 13.49, 19.07], [0.0, 8.1, 21.57], [2.51, 10.35, 21.57], [2.51, 13.95, 21.57], [0.0, 12.15, 21.57], [2.51, 8.1, 21.57], [0.0, 10.8, 21.57], [0.0, 13.49, 21.57], [2.23, 8.11, 24.03], [4.75, 10.4, 24.11], [0.27, 13.9, 24.11], [2.51, 12.15, 24.04], [4.73, 8.1, 24.14], [2.23, 10.83, 24.03], [2.79, 13.47, 24.03], [4.39, 8.12, 26.53], [1.97, 10.48, 26.51], [3.05, 13.82, 26.51], [0.01, 12.16, 27.0], [1.88, 8.1, 26.72], [4.37, 10.98, 26.55], [0.64, 13.36, 26.55], [2.57, 12.04, 41.53], [2.56, 14.97, 41.53], [3.76, 13.51, 39.37], [1.25, 13.51, 38.59], [5.01, 12.16, 37.06], [2.5, 12.16, 36.25], [3.76, 10.81, 34.11], [3.76, 13.5, 34.11], [2.41, 14.85, 31.97], [2.51, 12.16, 31.15], [3.54, 13.56, 29.54], [4.01, 10.88, 28.9], [2.57, 1.25, 41.53], [2.56, 4.17, 41.53], [3.76, 2.71, 39.37], [1.25, 2.71, 38.59], [5.01, 1.36, 37.06], [2.5, 1.36, 36.25], [3.76, 0.01, 34.11], [3.76, 2.71, 34.11], [2.5, 4.06, 31.98], [2.36, 1.35, 31.11], [3.55, 2.71, 29.59], [3.45, 0.0, 28.8], [0.06, 14.74, 41.53], [0.06, 1.47, 41.53], [1.26, 0.01, 39.37], [3.76, 0.01, 38.59], [2.5, 14.86, 37.06], [5.01, 14.86, 36.25], [1.25, 13.51, 34.11], [1.25, 0.01, 34.11], [4.91, 1.36, 31.96], [4.88, 14.84, 31.12], [0.98, 0.02, 29.53], [1.0, 13.43, 28.91], [2.57, 6.64, 41.53], [2.56, 9.57, 41.53], [3.76, 8.11, 39.37], [1.25, 8.11, 38.59], [5.01, 6.76, 37.06], [2.5, 6.76, 36.25], [3.76, 5.41, 34.11], [3.76, 8.1, 34.11], [2.6, 9.46, 31.97], [2.65, 6.77, 31.11], [4.04, 8.1, 29.53], [4.02, 5.38, 28.9], [0.06, 3.94, 41.53], [0.06, 6.87, 41.53], [1.26, 5.41, 39.37], [3.76, 5.41, 38.59], [2.5, 4.06, 37.06], [5.01, 4.06, 36.25], [1.25, 2.71, 34.11], [1.25, 5.41, 34.11], [0.1, 6.75, 31.96], [5.01, 4.06, 31.11], [1.46, 5.4, 29.59], [0.99, 2.74, 28.89], [0.06, 9.34, 41.53], [0.06, 12.27, 41.53], [1.26, 10.81, 39.37], [3.76, 10.81, 38.59], [2.5, 9.46, 37.06], [5.01, 9.46, 36.25], [1.25, 8.11, 34.11], [1.25, 10.8, 34.11], [-0.0, 12.16, 32.0], [0.13, 9.47, 31.12], [1.47, 10.75, 29.53], [1.57, 8.11, 28.81]], "largest_force_eV_per_A": 0.045}, "notes_on_the_results": {"warnings": ["The Fermi level has reached r²SCAN's own conduction band, whose carriers hold it back, so the barriers are less sure. The edges are read just behind the relaxed atoms.", "A negative barrier's size isn't reliable, since the edges were corrected after the charge had settled, and the k-mesh misses the band's extremum. It means that there is little or no barrier, and that the other is about the gap.", "Alone, the slab of ZrSi₂ has rearranged, moving an atom of Si by 1.4 Å. Its bare levels are that slab's, and the work is measured against it.", "The joined cell is the search's own, and wasn't started again from the lower bare film, so it may not be the lowest. A lower one would have a higher work, and could have another line-up and dipole.", "The comparison with measurements had each search's own bare slabs and joined cell, so it doesn't test a work that is found this way."]}, "run_times": ["structure search with the learned potential PET-MAD and D3 (198 atoms): 356 s on 16 vCPUs (AMD EPYC).", "r²SCAN+rVV10 potentials and edges of a bulk crystal in our DFT code (7 atoms): 4 s on 16 vCPUs (AMD EPYC).", "HSE06 band edges of a bulk crystal in our DFT code (7 atoms): 16 s on 16 vCPUs (Intel Xeon).", "r²SCAN+rVV10 relaxation of a slab in our DFT code, 7 runs (72 to 198 atoms): 57 to 1,688 s each on 16 vCPUs (AMD EPYC, Intel Xeon).", "r²SCAN+rVV10 single point of a slab in our DFT code, 7 runs (72 to 198 atoms): 43 to 917 s each on 16 vCPUs (Intel Xeon).", "r²SCAN+rVV10 relaxation of the film that starts from the table's slab in our DFT code (72 atoms): 113 s on 16 vCPUs (Intel Xeon).", "r²SCAN+rVV10 single point of the film that starts from the table's slab in our DFT code (72 atoms): 195 s on 16 vCPUs (Intel Xeon).", "HSE06 band edges of Ca₃BN₃, at listed points and over the zone, in our DFT code (7 atoms): 7 s on 16 vCPUs (Intel Xeon)."]}